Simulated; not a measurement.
{"series": "Selective deposition: RuCpEt(CO)₂ [dicarbonyl(cyclopentadienyl)(ethyl)ruthenium] on a layer of each inhibitor on bare Ru(0001)", "what_changes": "the inhibitor", "about": "These values are gathered from the members' own records, and the series may have further members that aren't given here. A pair of members is compared in the methods that have both. The methods disagree on it if two put it in opposite orders, each by more than any stated margin, and it's otherwise too close to tell if one is within that margin. Signs are counted likewise. A percentage is null where the mean size is within the margin. Agreement between methods doesn't show that they're right.", "quantities": [{"quantity": "the whole precursor's adsorption energy on the full layer, in eV", "methods_and_checks": ["Plane-wave PAW DFT on slabs in the DFT code. Learned potentials proposed the structures, r²SCAN+rVV10 converged them, and any other method is a single point on those. Energies have no zero-point terms. Each member has the fastest of its searched reactions, by transition-state theory at 250 °C and 10 Pa, so the sort can change along the series. A product can fall back until its by-product leaves, or until a further step uses it up, which is assumed to take a second. An H atom that splits off an arriving molecule on a metal is assumed not to return. The layer is one packing in a small periodic cell, on an ideal slab, and a missing molecule repeats in every cell. A real layer has a range of gaps, and boundaries and dirt, and can spread aside to make room. A co-reactant can also change it, as by hydrolysing a silane's remaining ligands. So these numbers don't say whether a real film grows. No barrier in a layer has been checked against a measurement. Forty cases on layers were searched again, from another seed and with twice the effort. In r²SCAN+rVV10, 76 bound states moved by 0.06 eV on average (5% of the binding), and three were lower by 0.2 to 0.9 eV. 126 reactions' tops moved by 0.15 eV (13% of their mean distance from the gas's level): 12 were lower by 0.2 to 1.3 eV, and 14 higher by 0.2 to 1.0. So the fastest rate at 250 °C moved over a hundredfold on 17 of 75 faces. Both searches share their potentials and their rules for sites, and can miss the same path. These are calculated steps on ideal slabs, and no forecast of whether or where a film grows, even where the methods agree. A rule that we built on such steps called 22 of 50 published cases of selective deposition rightly (44%), where always saying “no selectivity” gets 25."], "members": [{"member": "AcOH [acetic acid]", "r²SCAN+rVV10": -0.49, "rev-vdW-DF2": -0.39, "optB88-vdW": -0.6}, {"member": "BuSH [butanethiol]", "r²SCAN+rVV10": -0.41, "rev-vdW-DF2": -0.3, "optB88-vdW": -0.49}, {"member": "Hacac [acetylacetone (enol)]", "r²SCAN+rVV10": -0.81, "rev-vdW-DF2": -0.69, "optB88-vdW": -0.94}, {"member": "SiMe₂(NMe₂)₂ [bis(dimethylamino)dimethylsilane]", "r²SCAN+rVV10": -0.66, "rev-vdW-DF2": -0.52, "optB88-vdW": -0.77}, {"member": "SiMe₃(NMe₂) [(dimethylamino)trimethylsilane]", "r²SCAN+rVV10": -0.58, "rev-vdW-DF2": -0.46, "optB88-vdW": -0.66}, {"member": "aniline", "r²SCAN+rVV10": -1.94, "rev-vdW-DF2": -1.49, "optB88-vdW": -1.44}], "agreement": {"margin": 0.1, "all methods": {"on_each_member's_sign": {"agree": 6, "disagree": 0}, "on_each_pair's_order": {"agree": 12, "disagree": 0, "too_close_to_tell": 3}}, "rev-vdW-DF2 against r²SCAN+rVV10": {"on_each_member's_sign": {"agree": 6, "disagree": 0}, "on_each_pair's_order": {"agree": 12, "disagree": 0, "too_close_to_tell": 3}, "mean_difference": 0.173, "mean_absolute_difference_as_percent_of_the_mean_size": 21.3, "mean_absolute_difference_in_changes_between_members_as_percent_of_their_mean_size": 21.2}, "optB88-vdW against r²SCAN+rVV10": {"on_each_member's_sign": {"agree": 6, "disagree": 0}, "on_each_pair's_order": {"agree": 12, "disagree": 0, "too_close_to_tell": 3}, "mean_difference": -0.00167, "mean_absolute_difference_as_percent_of_the_mean_size": 20.7, "mean_absolute_difference_in_changes_between_members_as_percent_of_their_mean_size": 37.6}}}, {"quantity": "the energy of the fastest reaction's top on the full layer, from the reactants, in eV", "methods_and_checks": ["Plane-wave PAW DFT on slabs in the DFT code. Learned potentials proposed the structures, r²SCAN+rVV10 converged them, and any other method is a single point on those. Energies have no zero-point terms. Each member has the fastest of its searched reactions, by transition-state theory at 250 °C and 10 Pa, so the sort can change along the series. A product can fall back until its by-product leaves, or until a further step uses it up, which is assumed to take a second. An H atom that splits off an arriving molecule on a metal is assumed not to return. The layer is one packing in a small periodic cell, on an ideal slab, and a missing molecule repeats in every cell. A real layer has a range of gaps, and boundaries and dirt, and can spread aside to make room. A co-reactant can also change it, as by hydrolysing a silane's remaining ligands. So these numbers don't say whether a real film grows. No barrier in a layer has been checked against a measurement. Forty cases on layers were searched again, from another seed and with twice the effort. In r²SCAN+rVV10, 76 bound states moved by 0.06 eV on average (5% of the binding), and three were lower by 0.2 to 0.9 eV. 126 reactions' tops moved by 0.15 eV (13% of their mean distance from the gas's level): 12 were lower by 0.2 to 1.3 eV, and 14 higher by 0.2 to 1.0. So the fastest rate at 250 °C moved over a hundredfold on 17 of 75 faces. Both searches share their potentials and their rules for sites, and can miss the same path. These are calculated steps on ideal slabs, and no forecast of whether or where a film grows, even where the methods agree. A rule that we built on such steps called 22 of 50 published cases of selective deposition rightly (44%), where always saying “no selectivity” gets 25."], "members": [{"member": "AcOH [acetic acid]", "note": "[C₂H₃O₂]* + RuCpEt(CO)₂ → [C₂H₃O₂]Ru(C₅H₅)Et(CO)* + CO, where the inhibitor's group is in square brackets.", "rev-vdW-DF2": 2.72, "optB88-vdW": 2.43}, {"member": "BuSH [butanethiol]", "note": "RuCpEt(CO)₂ → C₉H₉O₂Ru* + H*, by C–H scission. Its top is a constrained structure, and no saddle. Somewhere on its path inhibitors have moved across the face, with no barrier calculated for that.", "r²SCAN+rVV10": 4.73, "rev-vdW-DF2": 5.23, "optB88-vdW": 5.06}, {"member": "Hacac [acetylacetone (enol)]", "note": "RuCpEt(CO)₂ → C₉H₉O₂Ru* + H*, by C–H scission. Somewhere on its path inhibitors have moved across the face, with no barrier calculated for that.", "r²SCAN+rVV10": 0.65, "rev-vdW-DF2": 0.66, "optB88-vdW": 0.35}, {"member": "SiMe₂(NMe₂)₂ [bis(dimethylamino)dimethylsilane]", "note": "RuCpEt(CO)₂ → C₉H₉O₂Ru* + H*, by C–H scission. Somewhere on its path inhibitors have moved across the face, with no barrier calculated for that.", "r²SCAN+rVV10": 0.31, "rev-vdW-DF2": 0.67, "optB88-vdW": 0.59}, {"member": "SiMe₃(NMe₂) [(dimethylamino)trimethylsilane]", "note": "RuCpEt(CO)₂ → Ru(C₅H₅)Et(CO)* + CO*. Its top is a constrained structure, and no saddle. Somewhere on its path inhibitors have moved across the face, with no barrier calculated for that.", "r²SCAN+rVV10": -0.13, "rev-vdW-DF2": 0.06, "optB88-vdW": -0.3}, {"member": "aniline", "note": "RuCpEt(CO)₂ → C₉H₉O₂Ru* + H*, by C–H scission.", "r²SCAN+rVV10": -1.44, "rev-vdW-DF2": -1.02, "optB88-vdW": -0.85}]}, {"quantity": "the whole precursor's adsorption energy on the layer with one molecule missing, in eV", "methods_and_checks": ["Plane-wave PAW DFT on slabs in the DFT code. Learned potentials proposed the structures, r²SCAN+rVV10 converged them, and any other method is a single point on those. Energies have no zero-point terms. Each member has the fastest of its searched reactions, by transition-state theory at 250 °C and 10 Pa, so the sort can change along the series. A product can fall back until its by-product leaves, or until a further step uses it up, which is assumed to take a second. An H atom that splits off an arriving molecule on a metal is assumed not to return. The layer is one packing in a small periodic cell, on an ideal slab, and a missing molecule repeats in every cell. A real layer has a range of gaps, and boundaries and dirt, and can spread aside to make room. A co-reactant can also change it, as by hydrolysing a silane's remaining ligands. So these numbers don't say whether a real film grows. No barrier in a layer has been checked against a measurement. Forty cases on layers were searched again, from another seed and with twice the effort. In r²SCAN+rVV10, 76 bound states moved by 0.06 eV on average (5% of the binding), and three were lower by 0.2 to 0.9 eV. 126 reactions' tops moved by 0.15 eV (13% of their mean distance from the gas's level): 12 were lower by 0.2 to 1.3 eV, and 14 higher by 0.2 to 1.0. So the fastest rate at 250 °C moved over a hundredfold on 17 of 75 faces. Both searches share their potentials and their rules for sites, and can miss the same path. These are calculated steps on ideal slabs, and no forecast of whether or where a film grows, even where the methods agree. A rule that we built on such steps called 22 of 50 published cases of selective deposition rightly (44%), where always saying “no selectivity” gets 25."], "members": [{"member": "AcOH [acetic acid]", "r²SCAN+rVV10": -0.51, "rev-vdW-DF2": -0.43, "optB88-vdW": -0.64}, {"member": "BuSH [butanethiol]", "r²SCAN+rVV10": -0.6, "rev-vdW-DF2": -0.53, "optB88-vdW": -0.81}, {"member": "Hacac [acetylacetone (enol)]", "note": "It binds more strongly beyond a barrier to its entry.", "r²SCAN+rVV10": -0.92, "rev-vdW-DF2": -0.75, "optB88-vdW": -0.99}, {"member": "SiMe₂(NMe₂)₂ [bis(dimethylamino)dimethylsilane]", "r²SCAN+rVV10": -2.52, "rev-vdW-DF2": -2.02, "optB88-vdW": -2.08}, {"member": "SiMe₃(NMe₂) [(dimethylamino)trimethylsilane]", "r²SCAN+rVV10": -3.27, "rev-vdW-DF2": -2.81, "optB88-vdW": -2.82}, {"member": "aniline", "r²SCAN+rVV10": -3.2, "rev-vdW-DF2": -2.71}]}, {"quantity": "the energy of the fastest reaction's top on the layer with one molecule missing, from the reactants, in eV", "methods_and_checks": ["Plane-wave PAW DFT on slabs in the DFT code. Learned potentials proposed the structures, r²SCAN+rVV10 converged them, and any other method is a single point on those. Energies have no zero-point terms. Each member has the fastest of its searched reactions, by transition-state theory at 250 °C and 10 Pa, so the sort can change along the series. A product can fall back until its by-product leaves, or until a further step uses it up, which is assumed to take a second. An H atom that splits off an arriving molecule on a metal is assumed not to return. The layer is one packing in a small periodic cell, on an ideal slab, and a missing molecule repeats in every cell. A real layer has a range of gaps, and boundaries and dirt, and can spread aside to make room. A co-reactant can also change it, as by hydrolysing a silane's remaining ligands. So these numbers don't say whether a real film grows. No barrier in a layer has been checked against a measurement. Forty cases on layers were searched again, from another seed and with twice the effort. In r²SCAN+rVV10, 76 bound states moved by 0.06 eV on average (5% of the binding), and three were lower by 0.2 to 0.9 eV. 126 reactions' tops moved by 0.15 eV (13% of their mean distance from the gas's level): 12 were lower by 0.2 to 1.3 eV, and 14 higher by 0.2 to 1.0. So the fastest rate at 250 °C moved over a hundredfold on 17 of 75 faces. Both searches share their potentials and their rules for sites, and can miss the same path. These are calculated steps on ideal slabs, and no forecast of whether or where a film grows, even where the methods agree. A rule that we built on such steps called 22 of 50 published cases of selective deposition rightly (44%), where always saying “no selectivity” gets 25."], "members": [{"member": "AcOH [acetic acid]", "note": "RuCpEt(CO)₂ → C₉H₉O₂Ru* + H*, by C–H scission. Its product has a RuC₉H₉O₂ with no bond to the face or the layer. Whether that would stay wasn't calculated. Somewhere on its path other bonds changed too, or an inhibitor was pushed up.", "r²SCAN+rVV10": 0.68, "rev-vdW-DF2": 0.94, "optB88-vdW": 0.69}, {"member": "BuSH [butanethiol]", "note": "RuCpEt(CO)₂ → C₉H₉O₂Ru* + H*, by C–H scission.", "r²SCAN+rVV10": 0.73, "rev-vdW-DF2": 1.08, "optB88-vdW": 0.84}, {"member": "Hacac [acetylacetone (enol)]", "note": "RuCpEt(CO)₂ → C₉H₉O₂Ru* + H*, by C–H scission.", "r²SCAN+rVV10": -0.84, "rev-vdW-DF2": -0.31, "optB88-vdW": -0.29}, {"member": "SiMe₂(NMe₂)₂ [bis(dimethylamino)dimethylsilane]", "note": "RuCpEt(CO)₂ → Ru(C₅H₅)Et(CO)* + CO*.", "r²SCAN+rVV10": -2.51, "rev-vdW-DF2": -1.99, "optB88-vdW": -2.05}, {"member": "SiMe₃(NMe₂) [(dimethylamino)trimethylsilane]", "note": "RuCpEt(CO)₂ → Ru(C₅H₅)Et(CO)* + CO*.", "rev-vdW-DF2": -2.26, "optB88-vdW": -2.34}, {"member": "aniline", "note": "RuCpEt(CO)₂ → its products* (Ru–C parted). It's taken to have no barrier, which DFT didn't test."}]}]}